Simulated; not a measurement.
{"property": "nucleation of a metal on a surface: a small cluster, flat against heaped", "metal": "W", "atoms": 6, "substrate": "bare AlN(10-10)", "series": ["W clusters on bare AlN(10-10), by the number of atoms", "Clusters of 6 atoms on bare AlN(10-10), by the metal", "Clusters of 6 W atoms, by the substrate"], "slab": "The slab was cut from the bulk crystal, with 4 bilayers and a bare, relaxed back. The lowest 2 are held. Its cell has 96 atoms.", "method": "Plane-wave PAW DFT, with a dipole correction, a 2×2 k-mesh and 0.03 eV of Gaussian smearing, from which the energies are extrapolated to none. r²SCAN+rVV10 (cutoff 510 eV) chose the structures. PBEsol (510 eV) and rev-vdW-DF2 (510 eV) relaxed those again wherever they give a value, with no wider search. All are on r²SCAN+rVV10's lattice. HSE06+D3(BJ) (510 eV) gives single points on r²SCAN+rVV10's structures. In the DFT code each final energy had a search for lower electronic states with collinear spins, which doesn't try every magnetic order. There is no spin–orbit, zero-point or thermal term, and no vibrations were calculated. The free atom is in each method's lowest state, which needn't be the real atom's.", "search": "The learned potentials PET-MAD-S v1.6.0 and PET-OMat-S v1.0.0 (with D3) and a third one relaxed 490 random, grown and altered starts, and any that split or came within 4.3 Å of its periodic image was dropped. r²SCAN+rVV10 at 450 eV on a 1×1 k-mesh shifted off Γ began to relax 24 of their low structures, and went on with 8, of which 3 had the full settings. A potential also chose some of the relaxations' steps, but every structure here ends on DFT's own forces (at most 0.06 eV/Å, or 0.08 in the other relaxed methods).", "definitions": "A cluster is heaped if an atom sits on top of others, or stands over 1.2 Å above one and clearly further from the slab, so an upright one counts. Any other is called flat, and can be tilted, puckered or even three-dimensional. Either may be a saddle. One under which a bond of the slab has parted counts apart, as reacted. Reactions, alloying and defects weren't searched for. But for their difference, the energies are of the lower of flat and heaped, and a positive binding is a gain.", "known_errors": "This method missed our own marks against measurements. In r²SCAN+rVV10, dimers' binding on metals had a median error of 47% (0.09 eV; always guessing the measured median gives 34%), too strong in 6 of 14, with the right sign in 10 of 11 changes over 0.1 eV. Lone atoms' binding, nearly all on metals, had a median error of 26% (0.53 eV; always guessing the measured median gives 15%), too strong in 21 of 26, with the right sign in 48 of 62 changes over 0.1 eV. Whether the flat cluster of six is the lower gave the observed wetting in 50 of 59 pairs, and wrongly said 'wets' in 9 and 'does not wet' in 0, while guessing that metals alone are wetted gets 50. No nitride, silica or passivated face was among these. A search of twice the effort from another seed, on 25 random pairs of this sort, ended over 0.1 eV lower for 8 of 129 structures and as much higher for 1 (by at most 1.2 eV, or 11% of that one's binding against free atoms). It found 6 forms that the first hadn't, and missed 3. With a denser mesh (and a metal one layer thicker) or a wider sheet, the binding per atom of 12 clusters of four against free atoms moved by at most 0.09 eV (2%). Heaped less flat moved by at most 0.11 eV (10% of its mean size), but for one case whose new search missed the lowest heap, by 2.0 eV.", "doubts": ["Some of these results are doubtful; see the notes after them."], "note": "Its flat form's atoms differ in height by 0.8 Å, so that form isn't a level layer.", "energies_eV": {"heaped less flat, for the whole cluster (positive if flat is lower)": {"r²SCAN+rVV10": 0.55, "PBEsol": 0.16, "rev-vdW-DF2": 0.22, "HSE06+D3(BJ)": 0.69}, "binding per atom, against lone adatoms": {"r²SCAN+rVV10": 2.47, "PBEsol": 2.66, "rev-vdW-DF2": 2.61, "HSE06+D3(BJ)": 2.38}, "binding of the last atom, against a lone adatom": {"r²SCAN+rVV10": 3.43, "PBEsol": 3.49, "rev-vdW-DF2": 3.4}, "energy per atom over the bulk metal": {"r²SCAN+rVV10": 2.6, "PBEsol": 2.53, "rev-vdW-DF2": 2.38}, "binding per atom, against free atoms": {"r²SCAN+rVV10": 5.75, "PBEsol": 6.62, "rev-vdW-DF2": 6.36, "HSE06+D3(BJ)": 5.77}, "binding against two clusters, of 4 and 2 atoms": {"r²SCAN+rVV10": 3.77, "PBEsol": 4.02, "rev-vdW-DF2": 3.73, "HSE06+D3(BJ)": 3.87}, "binding against two clusters, of 3 and 3 atoms": {"r²SCAN+rVV10": 3.64, "PBEsol": 3.75, "rev-vdW-DF2": 3.5}}, "agreement_on_the_sign": {"heaped less flat, for the whole cluster (positive if flat is lower)": "all 4 methods agree", "binding per atom, against lone adatoms": "all 4 methods agree"}, "structures_in_r²SCAN+rVV10": {"surface_cell_ang": [[10.56, 0.0], [-4.69, 8.77]], "flat": {"shape": "three-dimensional", "raised_atoms": 0, "distances_between_neighbours_ang": [2.31, 2.32, 2.42, 2.48, 2.48, 2.59, 2.6, 2.85, 2.86], "each_atom's_nearest_in_the_slab_ang": ["N 2.04", "Al 2.71", "N 2.00", "N 1.98", "N 2.00", "Al 2.64"], "heights_over_the_clean_slab's_highest_atom_but_H_ang": [1.94, 2.65, 1.93, 1.87, 1.92, 2.71], "largest_move_of_a_slab_atom_but_H_ang": 0.37, "bader_charge_e": 0.4, "atoms'_Hirshfeld_moments_muB": [0.7, 1.2, 0.7, 0.7, 0.7, 0.1], "moment_of_the_cell_muB": 4.0, "highest_filled_and_lowest_empty_level_on_the_mesh_from_the_vacuum_eV": [-4.31, -4.07], "binding_within_the_cluster_lifted_off_and_frozen_eV": 20.88, "binding_of_that_frozen_cluster_to_the_slab_eV": 13.64, "distance_to_its_periodic_image_ang": 5.2, "atoms_from_its_middle_ang": ["W 1.84 -1.54 -0.23", "W -0.65 -0.33 0.48", "W -0.10 -2.77 -0.24", "W -2.35 1.45 -0.30", "W -0.23 2.39 -0.25", "W 1.49 0.79 0.54"], "nearest_slab_atoms_ang": ["N -2.52 1.11 -2.24", "N -0.20 -3.24 -2.18", "N 0.18 2.58 -2.20", "N 2.54 -1.81 -2.13", "Al 1.14 0.88 -2.08", "Al -1.54 -0.56 -2.07", "Al 0.73 -4.93 -2.04", "Al 0.90 -1.98 -3.05", "Al -1.46 2.41 -3.07", "Al 3.43 -3.49 -2.06", "Al -4.22 0.91 -2.98", "Al -1.88 -3.48 -2.97"]}, "heaped": {"shape": "three-dimensional", "raised_atoms": 1, "distances_between_neighbours_ang": [2.31, 2.33, 2.43, 2.45, 2.46, 2.47, 2.55, 2.78, 2.82, 2.92], "each_atom's_nearest_in_the_slab_ang": ["N 2.00", "N 2.19", "N 2.01", "Al 2.76", "N 2.25", "Al 3.77"], "heights_over_the_clean_slab's_highest_atom_but_H_ang": [1.83, 2.09, 1.96, 2.53, 1.89, 3.54], "largest_move_of_a_slab_atom_but_H_ang": 0.44, "bader_charge_e": 0.44, "atoms'_Hirshfeld_moments_muB": [0.0, 0.2, -0.1, 0.0, 0.0, 0.0], "moment_of_the_cell_muB": 0.0, "highest_filled_and_lowest_empty_level_on_the_mesh_from_the_vacuum_eV": [-3.7, -3.32], "binding_within_the_cluster_lifted_off_and_frozen_eV": 22.3, "binding_of_that_frozen_cluster_to_the_slab_eV": 11.68, "distance_to_its_periodic_image_ang": 5.9, "atoms_from_its_middle_ang": ["W 0.35 -2.08 -0.48", "W 0.61 2.04 -0.22", "W -1.60 1.41 -0.35", "W -1.74 -0.98 0.23", "W 2.05 -0.49 -0.42", "W 0.33 0.11 1.23"], "nearest_slab_atoms_ang": ["N 0.43 -2.81 -2.34", "N -1.87 1.53 -2.33", "N 0.86 2.97 -2.19", "N 3.17 -1.32 -2.18", "Al 1.68 1.29 -2.45", "Al -0.95 -0.21 -2.30", "Al 1.53 -1.55 -3.18", "Al 1.36 -4.50 -2.10", "Al -3.67 -1.44 -2.27", "Al -0.78 2.83 -3.12", "Al -1.25 -3.06 -3.15", "N 0.61 0.07 -3.33", "Al -3.56 1.34 -3.12"]}}, "states_in_HSE06+D3(BJ)": {"flat": {"moment_of_the_cell_muB": 4.0, "highest_filled_and_lowest_empty_level_on_the_mesh_from_the_vacuum_eV": [-4.39, -3.89]}, "heaped": {"moment_of_the_cell_muB": 0.0, "highest_filled_and_lowest_empty_level_on_the_mesh_from_the_vacuum_eV": [-3.71, -3.08]}, "clean slab": {"band_edges_from_the_vacuum_on_a_2x2_mesh_through_Gamma_eV": [-6.3, -2.43]}, "D3's_part_of_heaped_less_flat_which_can_jump_with_coordination_eV": 0.3}, "lone_adatom": {"binding_against_the_free_atom_eV": {"r²SCAN+rVV10": 3.28, "PBEsol": 3.96, "rev-vdW-DF2": 3.75, "HSE06+D3(BJ)": 3.39}, "in_r²SCAN+rVV10": {"each_atom's_nearest_in_the_slab_ang": ["N 2.07, N 2.07"], "heights_over_the_clean_slab's_highest_atom_but_H_ang": [1.47], "largest_move_of_a_slab_atom_but_H_ang": 0.33, "bader_charge_e": 0.04, "atoms'_Hirshfeld_moments_muB": [2.0], "moment_of_the_cell_muB": 2.0, "highest_filled_and_lowest_empty_level_on_the_mesh_from_the_vacuum_eV": [-4.02, -3.0]}}, "free_atom's_unpaired_electrons": {"r²SCAN+rVV10": 6.0, "PBEsol": 6.0, "rev-vdW-DF2": 6.0, "HSE06+D3(BJ)": 6.0}, "bulk_metal_cohesive_energy_eV": {"r²SCAN+rVV10": 8.35, "PBEsol": 9.14, "rev-vdW-DF2": 8.73}, "clean_slab_in_r²SCAN+rVV10": {"band_edges_from_the_vacuum_on_a_2x2_mesh_through_Gamma_eV": [-5.83, -2.68]}, "other_runs": "Those of the lone adatom, the clean slab and the other references are in this pair's record of two atoms, and each smaller cluster's in its own.", "notes_on_the_results": {"doubts": ["With 5 and 6 W a learned potential gave a lower structure that came too near its periodic image, such as an endless chain, so a larger cell may hold a lower and longer shape.", "The program questioned the state or energy of the flat cluster in HSE06+D3(BJ) (lost_charge_order) and the heaped cluster in HSE06+D3(BJ) (dispersion_reference_change)."]}, "run_times": ["relaxations with a learned potential, and not DFT, 5 runs (102 atoms): 1 to 20 s each on one shared H100.", "search for a cluster's structures on the learned potential PET-MAD-S v1.6.0 (102 atoms): 718 s on 8 vCPUs (AMD EPYC).", "search for a cluster's structures on the learned potential PET-OMat-S v1.0.0 (102 atoms): 526 s on 8 vCPUs (AMD EPYC).", "r²SCAN+rVV10 points of a first look at a cluster, in the DFT code, 8 runs (102 atoms): 196 to 379 s each on 8 vCPUs (AMD EPYC).", "r²SCAN+rVV10 points of a first look at a cluster (first steps chosen on PET-MAD-S v1.6.0, corrected to them), in the DFT code, 8 runs (102 atoms): 229 to 395 s each on 8 vCPUs (AMD EPYC).", "r²SCAN+rVV10 points of a first look at a cluster (first steps chosen on PET-OMat-S v1.0.0, corrected to them), in the DFT code, 8 runs (102 atoms): 162 to 480 s each on 8 vCPUs (AMD EPYC).", "r²SCAN+rVV10 points that relax a cluster, in the DFT code, 4 runs (102 atoms): 121 to 230 s each on 8 vCPUs (AMD EPYC).", "r²SCAN+rVV10 points that relax a cluster (first steps chosen on PET-OMat-S v1.0.0, corrected to them), in the DFT code, 3 runs (102 atoms): 160 to 528 s each on 8 vCPUs (AMD EPYC).", "r²SCAN+rVV10 points that relax a cluster (first steps chosen on PET-MAD-S v1.6.0, corrected to them), in the DFT code (102 atoms): 112 s on 8 vCPUs (AMD EPYC).", "r²SCAN+rVV10 points that relax a cluster, with the search for lower states, in the DFT code, 3 runs (102 atoms): 427 to 790 s each on 16 vCPUs (AMD EPYC).", "PBEsol points that relax a cluster, with the search for lower states, in the DFT code, 2 runs (102 atoms): 204 to 340 s each on 16 vCPUs (AMD EPYC).", "rev-vdW-DF2 points that relax a cluster, with the search for lower states, in the DFT code, 2 runs (102 atoms): 360 to 391 s each on 16 vCPUs (AMD EPYC).", "HSE06+D3(BJ) single point of a cluster on its slab, with the search for lower states, in the DFT code, 2 runs (102 atoms): 78 to 86 s each on one H100.", "r²SCAN+rVV10 single points of a cluster lifted off its slab, with the search for lower states, in the DFT code, 2 runs (6 atoms): 605 to 636 s each on 8 vCPUs (AMD EPYC)."]}